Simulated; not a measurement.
{"material": "Fm-3m MgO(100) on Pm-3m SrTiO₃(100)", "family": "junctions of semiconductors and insulators", "design": {"substrate": "SrTiO3", "film": "MgO", "fit": 1}, "method": "One abrupt interface between two stoichiometric slabs in vacuum, at 0 K, with the film strained to the substrate. Indices are on the axes of each space group's standard setting. Each crystal was relaxed beforehand in r²SCAN+rVV10 in VASP. The learned potential PET-MAD ranked its faces and endings, and with D3 chose the arrangement, and but for magnetic metals and some other magnets set the film's thinning and inner displacements and each slab's far face, which DFT holds as they are. r²SCAN+rVV10 in our DFT code (PAW, 480 eV, dipole correction) relaxed up to 6 Å on each side of the interface, and the same atoms of each slab alone, for up to three pairs of endings. The values are those of the pair with the highest work of separation less the cost of its two cuts, which is the potential's less what the bare slabs gain in DFT. Band edges are those of the unstrained bulk crystals in HSE06, plus any spin–orbit shift from r²SCAN in VASP, lined up by the atoms' potentials in each slab's middle, and followed to the interface along any field there.", "check_against_measurements": {"summary": "The valence offsets were compared with published measurements on 103 pairs, whatever face was measured, and the conduction offsets on 40, many of them derived from measured gaps. They were 0.91 and 0.93 eV off (root mean square). Half of the valence offsets were within 0.38 eV, but 19 missed by over 1 eV, and the worst by 3.9 eV. Sorted afterwards, those with a face that is said to be made neutral by a partly filled plane, or with a warning of a field, did no better than predicting no change, and those with a gap of over 6 eV were about 1.2 eV off. The work and the dipole are unchecked. About a fifth of the library was added after this comparison: most of its magnets, ordered alloys and semimetals, every crystal of over 24 atoms, and those with Pr, Nd or a noble gas.", "properties": {"valence offset": {"bar": "missed, with a mean error in a change of 0.92 eV, against a bar of 0.35 and 1.76 for predicting no change", "least_change_taken_as_resolved": "0.95 eV"}, "conduction offset": {"bar": "missed, with a mean error in a change of 0.70 eV, against a bar of 0.35 and 1.42 for predicting no change", "least_change_taken_as_resolved": "0.95 eV"}}}, "known_limit": "Our DFT code often warns that a k-mesh, which is shifted off Γ, lacks the crystal's symmetry. For 107 bulk crystals with that warning, the HSE06 gaps were within 0.1 eV of VASP's. Its effect on the slabs is untested.", "warnings": ["Nothing tests how far the two crystals would react in time, or whether this interface could be grown. Other faces, endings or oxygen contents can give very different values."], "caution": "Some of these results are doubtful; see the notes after them.", "substrate": {"formula": "SrTiO3", "space_group": "Pm-3m", "lattice_lengths_A": [3.902, 3.902, 3.902], "face": "(100)", "cells_in_the_ending": 1, "outer_planes_before_relaxing": "TiO₂, SrO at 2.0 Å", "on_the_relaxed_bare_face": "each element's outermost atom lies at a depth of 0.0 Å for O, 0.1 Å for Ti and 1.8 Å for Sr", "hse06_gap_eV": 3.34, "r2scan_rvv10_gap_without_spin_orbit_coupling_eV": 2.27, "spin_orbit_coupling_included": true, "bare_ionisation_energy_eV": 7.16, "bare_electron_affinity_eV": 3.83}, "film": {"formula": "MgO", "space_group": "Fm-3m", "lattice_lengths_A": [4.185, 4.185, 4.185], "face": "(100)", "cells_in_the_ending": 1, "outer_planes_before_relaxing": "MgO, MgO at 2.1 Å", "on_the_relaxed_bare_face": "each element's outermost atom lies at a depth of 0.0 Å for O and 0.0 Å for Mg", "note": "The lattice lengths are the unstrained crystal's, and the bare levels the strained film's.", "hse06_gap_eV": 6.69, "r2scan_rvv10_gap_without_spin_orbit_coupling_eV": 5.78, "spin_orbit_coupling_included": false, "bare_ionisation_energy_eV": 6.48, "bare_electron_affinity_eV": -0.21}, "fit": "8 cells of MgO(100) on 5 of SrTiO₃(100), with [010] along [012], in 76.1 Å² and 269 atoms; the film is strained by +4.2% and +4.2% in the plane and −2.0% along its normal", "values": {"valence_offset_eV": -0.34, "conduction_offset_eV": 3.02, "work_of_separation_J_per_m2": 1.06, "shortest_distance_across_A": 2.06, "interface_dipole_eV": -1.02, "alignment": "straddling (type I), with the lower conduction edge in SrTiO₃ and the higher valence edge in SrTiO₃"}, "standard_errors": {}, "definitions": {"valence_offset_eV": "The film's valence edge less the substrate's.", "conduction_offset_eV": "The film's conduction edge less the substrate's.", "work_of_separation_J_per_m2": "The energy to part the interface into two relaxed slabs, with the film still strained.", "shortest_distance_across_A": "The shortest distance between an atom of the substrate and one of the film.", "interface_dipole_eV": "How far joining raises the film's levels against the substrate's, from where a common vacuum level puts them."}, "search": ["the learned potential PET-MAD, with D3's dispersion, relaxed 32 placings of 2 pairs of endings, and has a work of separation of 1.24 J/m² for this one", "SrTiO₃ ends, before relaxing and in one cell of its face, in TiO₂, SrO at 2.0 Å", "MgO ends, before relaxing and in one cell of its face, in MgO, MgO at 2.1 Å"], "other_endings": ["in the same DFT with SrTiO₃ ending in SrO, TiO₂ at 2.0 Å, which ranks 0.37 J/m² behind: valence offset −0.78 eV, conduction offset +2.57 eV, dipole +1.11 eV and work of separation 0.70 J/m², with a bare ionisation energy of 4.59 eV for SrTiO₃ and Mg–O nearest across (its joined cell's furthest atom, of Mg, moved 0.43 Å)"], "bonding": "shortest distance across 2.06 Å (O–Ti, the film's atom first); contacts within 1.17 times their covalent radii and 0.7 Å of both atoms' shortest: O–Ti 6.6 per nm² at 2.06–2.33 Å, Mg–O 10.5 per nm² at 2.07–2.19 Å, Mg–Ti 3.9 per nm² at 2.71–2.81 Å", "structure": {"cell_A": [[3.902, 7.804, 0.0], [-7.804, 3.902, 0.0], [0.0, 0.0, 50.4]], "symbols": "Sr O Ti O O Sr O Ti O O Sr O Ti O O Sr O Ti O O Sr O Ti O O Sr O Ti O O Sr O Ti O O Sr O Ti O O Sr O Ti O O Sr O Ti O O Sr O Ti O O Sr O Ti O O Sr O Ti O O Sr O Ti O O Sr O Ti O O Sr O Ti O O Sr O Ti O O Sr O Ti O O Sr O Ti O O Sr O Ti O O Sr O Ti O O Sr O Ti O O Sr O Ti O O Sr O Ti O O Sr O Ti O O Mg O Mg O Mg O Mg O Mg O Mg O Mg O Mg O Mg O Mg O Mg O Mg O Mg O Mg O Mg O Mg O Mg O Mg O Mg O Mg O Mg O Mg O Mg O Mg O Mg O Mg O Mg O Mg O Mg O Mg O Mg O Mg O Mg O Mg O Mg O Mg O Mg O Mg O Mg O Mg O Mg O Mg O Mg O Mg O Mg O Mg O Mg O Mg O Mg O Mg O Mg O Mg O Mg O Mg O Mg O Mg O Mg O Mg O Mg O Mg O Mg O Mg O Mg O Mg O Mg O Mg O Mg O Mg O Mg O Mg O Mg O Mg O", "substrate_atoms": 125, "positions_from_the_learned_potential_A": [[-3.9, 3.9, 7.32], [-1.95, 5.85, 7.11], [-1.95, 5.85, 9.01], [-3.9, 5.85, 9.05], [-1.95, 3.9, 9.05], [-3.9, 3.9, 11.06], [-1.95, 5.85, 11.02], [-1.95, 5.85, 12.95], [-3.9, 5.85, 12.95], [-1.95, 3.9, 12.95], [-3.9, 3.9, 14.9], [-1.95, 5.85, 14.9], [-1.95, 5.85, 16.86], [-3.9, 5.85, 16.86], [-1.95, 3.9, 16.86], [-3.9, 3.9, 18.81], [-1.95, 5.85, 18.81], [-1.98, 5.81, 20.73], [-3.87, 5.85, 20.76], [-1.92, 3.87, 20.67], [-4.03, 4.03, 23.06], [-1.81, 5.55, 22.71], [-1.7, 5.68, 24.59], [-3.38, 6.0, 24.89], [-1.82, 3.74, 24.8], [-3.9, 7.81, 7.32], [-1.95, 9.75, 7.11], [-1.95, 9.76, 9.01], [-3.9, 9.75, 9.05], [-1.95, 7.8, 9.05], [-3.9, 7.8, 11.06], [-1.95, 9.75, 11.02], [-1.95, 9.76, 12.95], [-3.9, 9.76, 12.95], [-1.95, 7.8, 12.95], [-3.9, 7.8, 14.9], [-1.95, 9.76, 14.9], [-1.95, 9.76, 16.86], [-3.9, 9.76, 16.86], [-1.95, 7.8, 16.86], [-3.9, 7.8, 18.81], [-1.95, 9.76, 18.81], [-1.94, 9.76, 20.73], [-3.88, 9.75, 20.73], [-1.96, 7.8, 20.87], [-3.94, 7.77, 22.73], [-1.98, 10.01, 22.73], [-1.96, 9.4, 24.52], [-3.83, 9.5, 24.78], [-1.83, 7.75, 24.03], [-7.8, 3.9, 7.32], [-5.86, 5.85, 7.11], [-5.85, 5.85, 9.01], [-0.0, 1.95, 9.05], [-5.85, 3.9, 9.05], [-7.8, 3.9, 11.06], [-5.85, 5.85, 11.02], [-5.85, 5.85, 12.95], [0.0, 1.95, 12.95], [-5.85, 3.9, 12.95], [0.0, 0.0, 14.9], [-5.85, 5.85, 14.9], [-5.85, 5.85, 16.86], [0.0, 1.95, 16.86], [-5.85, 3.9, 16.86], [0.0, 0.0, 18.81], [-5.85, 5.85, 18.81], [-5.86, 5.83, 20.74], [0.0, 1.96, 20.86], [-5.84, 3.94, 20.74], [-3.92, 11.65, 22.65], [-5.7, 6.02, 22.73], [-6.33, 6.06, 24.55], [-0.18, 2.0, 23.99], [-5.76, 4.42, 24.89], [0.0, 3.9, 7.32], [1.95, 5.85, 7.11], [1.95, 5.85, 9.01], [-0.0, 5.85, 9.05], [-5.85, 7.8, 9.05], [0.0, 3.9, 11.06], [1.95, 5.85, 11.02], [1.95, 5.85, 12.95], [0.0, 5.85, 12.95], [1.95, 3.9, 12.95], [0.0, 3.9, 14.9], [1.95, 5.85, 14.9], [1.95, 5.85, 16.86], [0.0, 5.85, 16.86], [1.95, 3.9, 16.86], [0.0, 3.9, 18.81], [1.95, 5.85, 18.81], [1.98, 5.84, 20.7], [0.03, 5.87, 20.72], [-5.84, 7.82, 20.72], [0.04, 3.92, 22.51], [2.03, 5.89, 22.74], [1.99, 5.96, 24.69], [0.17, 6.39, 24.72], [1.64, 4.08, 24.77], [0.0, 7.81, 7.32], [-1.95, 1.95, 7.11], [-1.95, 1.95, 9.01], [-0.0, 9.75, 9.05], [1.95, 7.8, 9.05], [0.0, 7.8, 11.06], [-1.95, 1.95, 11.02], [-1.95, 1.95, 12.95], [-3.9, 1.95, 12.95], [1.95, 7.8, 12.95], [0.0, 7.8, 14.9], [-1.95, 1.95, 14.9], [-1.95, 1.95, 16.86], [-3.9, 1.95, 16.86], [1.95, 7.8, 16.86], [0.0, 7.8, 18.81], [-1.95, 1.95, 18.81], [-2.01, 1.96, 20.72], [-0.03, 9.71, 20.63], [1.99, 7.81, 20.74], [0.05, 7.71, 22.52], [-2.35, 1.92, 22.72], [-2.13, 1.87, 24.56], [-4.06, 2.08, 24.79], [2.37, 7.88, 24.74], [-5.65, 5.24, 43.27], [-3.7, 4.27, 43.29], [-3.69, 4.27, 41.23], [-5.65, 5.24, 41.21], [-1.75, 3.29, 39.17], [-3.69, 4.27, 39.16], [-3.69, 4.27, 37.12], [-2.72, 6.22, 37.12], [-5.64, 5.24, 35.07], [-3.69, 4.27, 35.07], [-3.69, 4.27, 33.02], [-0.77, 10.12, 33.02], [-5.67, 5.24, 30.98], [-3.68, 4.26, 31.01], [-3.72, 4.25, 29.02], [-5.67, 5.21, 28.99], [-5.63, 4.92, 26.95], [-3.76, 4.22, 27.09], [-3.69, 9.15, 43.27], [-1.74, 8.17, 43.29], [-1.74, 8.17, 41.23], [-3.7, 9.15, 41.21], [0.2, 7.19, 39.17], [-1.74, 8.17, 39.16], [-1.74, 8.17, 37.12], [-0.77, 10.12, 37.12], [-3.69, 9.15, 35.07], [-1.74, 8.17, 35.07], [-1.74, 8.17, 33.02], [-2.72, 6.22, 33.02], [-3.71, 9.15, 30.97], [-1.73, 8.17, 30.98], [-1.73, 8.2, 28.86], [-3.72, 9.15, 28.97], [-3.67, 9.12, 26.87], [-1.67, 8.38, 26.76], [-0.77, 10.12, 43.27], [1.18, 9.15, 43.29], [1.18, 9.15, 41.23], [-0.77, 10.12, 41.21], [3.13, 8.17, 39.17], [1.18, 9.15, 39.16], [1.18, 9.15, 37.12], [-1.74, 3.29, 37.12], [-0.77, 10.12, 35.07], [1.18, 9.15, 35.07], [1.18, 9.15, 33.02], [0.21, 7.19, 33.02], [-0.75, 10.09, 30.97], [1.21, 9.14, 30.97], [-2.65, 1.34, 28.85], [-0.7, 10.07, 28.96], [-4.52, 2.36, 26.89], [-2.45, 1.53, 26.76], [-1.74, 3.29, 43.27], [0.21, 2.32, 43.29], [0.21, 2.32, 41.23], [-1.75, 3.29, 41.21], [-5.65, 5.24, 39.17], [0.21, 2.32, 39.16], [0.21, 2.32, 37.12], [1.18, 4.27, 37.12], [-1.74, 3.29, 35.07], [0.21, 2.32, 35.07], [0.21, 2.32, 33.02], [3.14, 8.17, 33.02], [-1.71, 3.29, 30.95], [0.2, 2.32, 30.97], [0.24, 2.3, 28.85], [-1.68, 3.32, 28.91], [-1.86, 3.52, 26.87], [0.49, 2.23, 26.72], [-2.72, 6.22, 43.27], [-0.77, 5.24, 43.29], [-0.77, 5.25, 41.23], [-2.72, 6.22, 41.21], [1.18, 4.27, 39.17], [-0.77, 5.24, 39.16], [-0.77, 5.24, 37.12], [0.21, 7.19, 37.12], [-2.72, 6.22, 35.07], [-0.77, 5.24, 35.07], [-0.77, 5.24, 33.02], [-1.74, 3.29, 33.02], [-2.7, 6.24, 30.97], [-0.76, 5.26, 30.97], [-0.81, 5.29, 28.87], [-2.72, 6.26, 28.98], [-3.04, 6.16, 26.93], [-1.11, 5.41, 26.78], [0.21, 7.19, 43.27], [2.16, 6.22, 43.29], [2.16, 6.22, 41.23], [0.21, 7.19, 41.21], [-3.7, 9.15, 39.17], [2.16, 6.22, 39.16], [2.16, 6.22, 37.12], [3.14, 8.17, 37.12], [0.21, 7.19, 35.07], [2.16, 6.22, 35.07], [2.16, 6.22, 33.02], [1.18, 4.27, 33.02], [0.21, 7.2, 30.93], [2.13, 6.22, 30.96], [2.12, 6.21, 28.85], [0.21, 7.21, 28.83], [0.05, 7.13, 26.69], [2.05, 6.11, 26.75], [3.13, 8.17, 43.27], [-2.72, 11.1, 43.29], [-2.72, 11.1, 41.23], [3.13, 8.17, 41.21], [-0.77, 10.12, 39.17], [-2.72, 11.1, 39.16], [-2.72, 11.1, 37.12], [-5.64, 5.24, 37.12], [3.14, 8.17, 35.07], [-2.72, 11.1, 35.07], [-2.72, 11.1, 33.02], [-3.69, 9.15, 33.02], [3.12, 8.17, 30.94], [-2.73, 11.08, 31.0], [-2.76, 11.04, 28.97], [3.11, 8.16, 28.88], [-0.67, 0.35, 26.72], [-2.78, 10.99, 27.02], [1.18, 4.27, 43.27], [-4.67, 7.19, 43.29], [-4.67, 7.2, 41.23], [1.18, 4.27, 41.21], [-2.72, 6.22, 39.17], [-4.67, 7.19, 39.16], [-4.67, 7.19, 37.12], [-3.69, 9.15, 37.12], [1.18, 4.27, 35.07], [-4.67, 7.19, 35.07], [-4.67, 7.19, 33.02], [-5.64, 5.24, 33.02], [1.16, 4.28, 30.94], [-4.69, 7.2, 31.0], [-4.66, 7.2, 28.99], [1.13, 4.28, 28.89], [1.37, 4.09, 26.84], [-4.62, 7.27, 27.05]], "relaxed_positions_A": [[-3.9, 3.9, 7.32], [-1.95, 5.85, 7.11], [-1.95, 5.85, 9.01], [-3.9, 5.85, 9.05], [-1.95, 3.9, 9.05], [-3.9, 3.9, 11.06], [-1.95, 5.85, 11.02], [-1.95, 5.85, 12.95], [-3.9, 5.85, 12.95], [-1.95, 3.9, 12.95], [-3.9, 3.9, 14.9], [-1.95, 5.85, 14.9], [-1.95, 5.85, 16.86], [-3.9, 5.85, 16.86], [-1.95, 3.9, 16.86], [-3.9, 3.9, 18.81], [-1.95, 5.85, 18.81], [-1.99, 5.81, 20.75], [-3.87, 5.85, 20.77], [-1.91, 3.87, 20.66], [-4.04, 4.03, 23.08], [-1.81, 5.53, 22.7], [-1.69, 5.68, 24.6], [-3.37, 6.0, 24.9], [-1.81, 3.74, 24.79], [-3.9, 7.81, 7.32], [-1.95, 9.75, 7.11], [-1.95, 9.76, 9.01], [-3.9, 9.75, 9.05], [-1.95, 7.8, 9.05], [-3.9, 7.8, 11.06], [-1.95, 9.75, 11.02], [-1.95, 9.76, 12.95], [-3.9, 9.76, 12.95], [-1.95, 7.8, 12.95], [-3.9, 7.8, 14.9], [-1.95, 9.76, 14.9], [-1.95, 9.76, 16.86], [-3.9, 9.76, 16.86], [-1.95, 7.8, 16.86], [-3.9, 7.8, 18.81], [-1.95, 9.76, 18.81], [-1.94, 9.75, 20.78], [-3.88, 9.75, 20.72], [-1.96, 7.79, 20.88], [-3.96, 7.76, 22.75], [-1.97, 9.98, 22.73], [-1.96, 9.34, 24.57], [-3.82, 9.49, 24.77], [-1.83, 7.73, 24.01], [-7.8, 3.9, 7.32], [-5.86, 5.85, 7.11], [-5.85, 5.85, 9.01], [-0.0, 1.95, 9.05], [-5.85, 3.9, 9.05], [-7.8, 3.9, 11.06], [-5.85, 5.85, 11.02], [-5.85, 5.85, 12.95], [0.0, 1.95, 12.95], [-5.85, 3.9, 12.95], [0.0, 0.0, 14.9], [-5.85, 5.85, 14.9], [-5.85, 5.85, 16.86], [0.0, 1.95, 16.86], [-5.85, 3.9, 16.86], [0.0, 0.0, 18.81], [-5.85, 5.85, 18.81], [-5.86, 5.83, 20.78], [-0.0, 1.95, 20.86], [-5.85, 3.93, 20.74], [-3.89, 11.64, 22.67], [-5.72, 6.02, 22.72], [-6.39, 6.07, 24.62], [-0.2, 2.0, 23.97], [-5.76, 4.45, 24.89], [0.0, 3.9, 7.32], [1.95, 5.85, 7.11], [1.95, 5.85, 9.01], [-0.0, 5.85, 9.05], [-5.85, 7.8, 9.05], [0.0, 3.9, 11.06], [1.95, 5.85, 11.02], [1.95, 5.85, 12.95], [0.0, 5.85, 12.95], [1.95, 3.9, 12.95], [0.0, 3.9, 14.9], [1.95, 5.85, 14.9], [1.95, 5.85, 16.86], [0.0, 5.85, 16.86], [1.95, 3.9, 16.86], [0.0, 3.9, 18.81], [1.95, 5.85, 18.81], [1.99, 5.84, 20.72], [0.03, 5.87, 20.72], [-5.84, 7.82, 20.71], [0.05, 3.93, 22.5], [2.03, 5.89, 22.74], [2.0, 5.97, 24.69], [0.18, 6.4, 24.71], [1.63, 4.09, 24.76], [0.0, 7.81, 7.32], [-1.95, 1.95, 7.11], [-1.95, 1.95, 9.01], [-0.0, 9.75, 9.05], [1.95, 7.8, 9.05], [0.0, 7.8, 11.06], [-1.95, 1.95, 11.02], [-1.95, 1.95, 12.95], [-3.9, 1.95, 12.95], [1.95, 7.8, 12.95], [0.0, 7.8, 14.9], [-1.95, 1.95, 14.9], [-1.95, 1.95, 16.86], [-3.9, 1.95, 16.86], [1.95, 7.8, 16.86], [0.0, 7.8, 18.81], [-1.95, 1.95, 18.81], [-2.01, 1.96, 20.75], [-0.03, 9.71, 20.62], [2.0, 7.81, 20.74], [0.05, 7.72, 22.52], [-2.37, 1.92, 22.71], [-2.12, 1.87, 24.59], [-4.06, 2.07, 24.78], [2.39, 7.88, 24.73], [-5.65, 5.25, 43.28], [-3.7, 4.27, 43.31], [-3.69, 4.27, 41.24], [-5.65, 5.25, 41.22], [-1.75, 3.3, 39.18], [-3.7, 4.27, 39.17], [-3.69, 4.27, 37.13], [-2.72, 6.22, 37.13], [-5.65, 5.25, 35.08], [-3.69, 4.27, 35.08], [-3.69, 4.27, 33.03], [-0.77, 10.13, 33.03], [-5.67, 5.25, 31.0], [-3.68, 4.26, 31.01], [-3.72, 4.25, 29.03], [-5.67, 5.22, 28.99], [-5.61, 4.92, 26.96], [-3.75, 4.23, 27.09], [-3.7, 9.15, 43.28], [-1.75, 8.18, 43.31], [-1.74, 8.18, 41.24], [-3.7, 9.15, 41.22], [0.2, 7.2, 39.18], [-1.74, 8.17, 39.17], [-1.74, 8.18, 37.13], [-0.77, 10.13, 37.13], [-3.69, 9.15, 35.08], [-1.74, 8.18, 35.08], [-1.74, 8.18, 33.03], [-2.72, 6.22, 33.03], [-3.7, 9.15, 30.99], [-1.72, 8.18, 30.97], [-1.73, 8.21, 28.88], [-3.71, 9.15, 28.96], [-3.68, 9.13, 26.88], [-1.67, 8.41, 26.69], [-0.77, 10.13, 43.28], [1.18, 9.15, 43.31], [1.18, 9.15, 41.24], [-0.77, 10.13, 41.22], [3.13, 8.17, 39.18], [1.18, 9.15, 39.17], [1.18, 9.15, 37.13], [-1.74, 3.3, 37.13], [-0.77, 10.13, 35.08], [1.18, 9.15, 35.08], [1.18, 9.15, 33.03], [0.21, 7.2, 33.03], [-0.75, 10.09, 30.98], [1.21, 9.14, 30.96], [-2.65, 1.35, 28.86], [-0.7, 10.07, 28.95], [-4.53, 2.38, 26.9], [-2.43, 1.56, 26.71], [-1.74, 3.3, 43.28], [0.21, 2.32, 43.31], [0.21, 2.32, 41.24], [-1.75, 3.3, 41.22], [-5.65, 5.25, 39.18], [0.21, 2.32, 39.17], [0.21, 2.32, 37.13], [1.18, 4.27, 37.13], [-1.74, 3.3, 35.08], [0.21, 2.32, 35.08], [0.21, 2.32, 33.03], [3.13, 8.18, 33.03], [-1.71, 3.3, 30.97], [0.2, 2.32, 30.97], [0.24, 2.31, 28.87], [-1.67, 3.32, 28.9], [-1.87, 3.54, 26.87], [0.52, 2.23, 26.65], [-2.72, 6.22, 43.28], [-0.77, 5.25, 43.31], [-0.77, 5.25, 41.24], [-2.72, 6.22, 41.22], [1.18, 4.27, 39.18], [-0.77, 5.25, 39.17], [-0.77, 5.25, 37.13], [0.21, 7.2, 37.13], [-2.72, 6.22, 35.08], [-0.77, 5.25, 35.08], [-0.77, 5.25, 33.03], [-1.74, 3.3, 33.03], [-2.7, 6.24, 30.99], [-0.76, 5.27, 30.97], [-0.81, 5.29, 28.88], [-2.72, 6.26, 28.97], [-3.04, 6.16, 26.93], [-1.12, 5.43, 26.75], [0.21, 7.2, 43.28], [2.16, 6.22, 43.31], [2.16, 6.23, 41.24], [0.2, 7.2, 41.22], [-3.7, 9.15, 39.18], [2.16, 6.22, 39.17], [2.16, 6.22, 37.13], [3.13, 8.18, 37.13], [0.21, 7.2, 35.08], [2.16, 6.22, 35.08], [2.16, 6.22, 33.03], [1.18, 4.27, 33.03], [0.21, 7.21, 30.95], [2.13, 6.23, 30.95], [2.12, 6.22, 28.87], [0.21, 7.22, 28.8], [0.05, 7.14, 26.69], [2.06, 6.11, 26.74], [3.13, 8.18, 43.28], [-2.72, 11.1, 43.31], [-2.72, 11.1, 41.24], [3.13, 8.17, 41.22], [-0.77, 10.13, 39.18], [-2.72, 11.1, 39.17], [-2.72, 11.1, 37.13], [-5.65, 5.25, 37.13], [3.13, 8.18, 35.08], [-2.72, 11.1, 35.08], [-2.72, 11.1, 33.03], [-3.69, 9.15, 33.03], [3.12, 8.18, 30.96], [-2.73, 11.09, 30.99], [-2.76, 11.05, 28.97], [3.11, 8.17, 28.86], [-0.65, 0.33, 26.73], [-2.76, 10.99, 27.01], [1.18, 4.27, 43.28], [-4.67, 7.2, 43.31], [-4.67, 7.2, 41.24], [1.18, 4.27, 41.22], [-2.72, 6.22, 39.18], [-4.67, 7.2, 39.17], [-4.67, 7.2, 37.13], [-3.69, 9.15, 37.13], [1.18, 4.27, 35.08], [-4.67, 7.2, 35.08], [-4.67, 7.2, 33.03], [-5.65, 5.25, 33.03], [1.16, 4.29, 30.96], [-4.69, 7.21, 31.0], [-4.66, 7.2, 28.99], [1.12, 4.29, 28.87], [1.38, 4.1, 26.84], [-4.62, 7.26, 27.04]], "largest_force_eV_per_A": 0.055}, "notes_on_the_results": {"warnings": ["The crystals have begun to react or mix, and the values include that. These atoms have lost at least half of their shortest bonds to their own crystal, and are bonded to the other: 2 O of SrTiO₃ (from Ti to Mg)."]}, "run_times": ["structure search with the learned potential PET-MAD and D3 (269 atoms): 775 s on 16 vCPUs (AMD EPYC).", "r²SCAN+rVV10 potentials and edges of a bulk crystal in our DFT code, 2 runs (2 to 5 atoms): 4 to 6 s each on 16 vCPUs (AMD EPYC, Intel Xeon).", "HSE06 band edges of a bulk crystal in our DFT code, 2 runs (2 to 5 atoms): 4 to 5 s each on 16 vCPUs (AMD EPYC, Intel Xeon).", "r²SCAN+rVV10 relaxation of a slab in our DFT code, 5 runs (125 to 269 atoms): 56 to 636 s each on 16 vCPUs (AMD EPYC, Intel Xeon).", "r²SCAN+rVV10 single point of a slab in our DFT code, 2 runs (269 atoms): 357 to 552 s each on 60 vCPUs (AMD EPYC).", "r²SCAN+rVV10 single point of a slab in our DFT code, 3 runs (125 to 144 atoms): 50 to 154 s each on 16 vCPUs (AMD EPYC)."]}